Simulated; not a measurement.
{"subject": "Diffusion of Ru in place of Al, with one Al vacancy, along the coincidence interface of Al3Sc(111) with O-terminated α-quartz SiO2(0001)", "series": ["Vacancies, alone or with a guest, diffusing along the coincidence interface of Al3Sc(111) with O-terminated α-quartz SiO2(0001), in which the moving element changes", "Diffusion of Ru in place of Al, with one Al vacancy, along interfaces of Al3Sc (L12), in which the liner or cap changes"], "method": "Plane-wave PAW r²SCAN, at a cutoff of 540 eV, with no spin–orbit coupling, zero-point energy, tunnelling or entropy. The periodic cell has 148 sites and one defect, 10.0 Å from its images. Its size is fixed, as are the atoms at its second interface, 15.5 Å away through the Al3Sc and 10.6 Å on the other side. The perfect crystal's cell has 108 sites, and meshes that are about as dense. A learned potential proposed the defect's forms and the hops between them, some of several atoms at once, from 4.5 Å into the Al3Sc, where heights are negative, to 1.0 Å beyond the interface. The guest wasn't tried on the sites of the SiO2 or inside that, where it may lie lower. An optimiser of ours then relaxed on r²SCAN's forces the forms that might be lowest, and the forms and saddles of the lowest routes, aiming at 0.03 eV/Å, on 4 k-points and with a Gaussian smearing of 0.25 eV. Those runs had no spin. It passed by those of the host's hops that the potential, corrected by the case's DFT results, put about 0.3 eV or more under their route's top. For some lesser hop it found only a path that stays under the route's top, and no saddle. Hops in which atoms pass from site to site in a ring round the cell, or that take an antisite about half its width from the rest of the defect, were left out. Each relaxed hop was traced from end to end, in steps that move no atom by more than about 1 Å, so a short one may have no points but its ends and its top. No frequencies were calculated. Each energy is a single point on 27 k-points, with a search for lower electronic states, extrapolated from a smearing of 0.15 eV. There the program solves a few k-points and interpolates to the rest, and the search's trials take a coarser mesh. The other methods are such single points on r²SCAN's deciding structures, on 27 k-points, scaled to their own volume of Al3Sc: PBEsol (510 eV, lengths × 0.9961) and RPBE (510 eV, lengths × 1.0128). Lengths, charges and moments are r²SCAN's. A route is a chain of hops that carries Ru on without end, at least partly along the named direction, and its migration barrier is its highest point over that defect's lowest form. A guest and its vacancy or extra atom travel together, within about half the cell's width, so routes on which they part are left out. Of the host's atoms only Al was sent from site to site, so forms and routes with antisites weren't sought, though any that turned up count. They could raise or lower the barrier. Each migration barrier counts from the lowest state in its own cell, so where the interface binds the mover it can have a higher one than the crystal and still carry more.", "known_errors": "In random cases without a gap, a second search, twice as hard and on another potential, changed the easiest direction's value by 0.03 eV on average (2% of the mean value), and by over 0.1 eV in 4 of 32, and the other direction's by 0.02 eV on average (1% of the mean value), and by over 0.1 eV in 3 of 32. In tests, mostly of metals' grain boundaries, a new search in a cell of about twice the area changed the easiest direction's value by 0.15 eV on average (8% of the mean value), and by over 0.1 eV in 7 of 12, and the other direction's by 0.13 eV on average (6% of the mean value), and by over 0.1 eV in 3 of 11. One ordered boundary or interface at 0 K isn't a real one, which is more disordered and has many routes. ", "lab_check": "This sort missed its lab check, of activation energies along wires' interfaces. Differences between liners or caps were off by 0.39 eV, or 128% of their measured size. Real liners and caps are often amorphous, and ours are crystals.", "clean_interface": {"method": "r²SCAN", "surface_cells_of_wire_and_partner": [3, 4], "angle_between_their_shortest_lattice_vectors_deg": 30.0, "wire_strain_percent": 0, "partner_principal_strains_percent": [1.7, 1.7], "wire_thickness_A": 15.5, "partner_thickness_A": 10.6, "wire_atoms_in_a_full_layer": 12, "wire_atoms_added_at_the_interface": 8, "wires_outer_layers": [{"atoms": 8, "spacing_from_the_partners_first_layer_A": 1.27}], "pairs_across_the_interface": {"Al-O": {"shortest_A": 1.75, "within_2.24_A": {"pairs_per_nm2": 10.4, "mean_A": 1.86}}, "Al-Si": {"shortest_A": 2.98}, "Sc-O": {"shortest_A": 2.05, "within_2.83_A": {"pairs_per_nm2": 6.9, "mean_A": 2.21}}, "Sc-Si": {"shortest_A": 3.06, "within_3.37_A": {"pairs_per_nm2": 2.3, "mean_A": 3.07}}}, "work_of_parting_one_layer_within_the_wire_J_m2": 2.08, "partner": "Every layer of it has distorted, by 0.23 to 0.9 Å.", "found_by": "learned potentials' searches over translations and the number of the wire's formula units, with the lowest forms relaxed in r²SCAN. The orientation and termination were chosen, and the interface was kept sharp."}, "in_the_perfect_crystal": [{"defect": "Ru in place of Al, with one Al vacancy", "searched": {"PET-MAD": {"starts": 30, "forms": 10, "paths": 30}, "r²SCAN": {"forms": 10, "paths": 1, "further_tops_looked_at": 1}}, "forms": [{"form": "A", "Ru": {"neighbours_A": {"Al": [2.73, 2.73, 2.77, 2.77, 2.77, 2.77, 2.81, 2.81], "Sc": [2.85, 2.85, 2.99, 2.99]}, "next_atom_beyond_those_A": 4.08, "Voronoi_volume_A3": 15.8, "from_the_nearest_Al_site_A": 0.09, "Bader_charge_e": -2.47}, "emptiest_Al_site_before_it_was_emptied": {"neighbours_A": {"Sc": [2.89, 2.89, 2.89, 2.89], "Al": [2.89, 2.89, 2.89, 2.89, 2.89, 2.89, 2.89, 2.89]}, "next_atom_beyond_those_A": 4.09, "Voronoi_volume_A3": 17.1}, "nearest_atom_to_that_site_now_A": 2.86, "Ru_to_that_A": 4.0, "over_the_lowest_form_eV": {"r²SCAN": 0.0}}, {"form": "B", "Ru": {"neighbours_A": {"Al": [2.75, 2.75, 2.76, 2.76, 2.76, 2.76, 2.77, 2.77], "Sc": [2.92, 2.92, 2.94, 2.94]}, "next_atom_beyond_those_A": 4.08, "Voronoi_volume_A3": 15.7, "from_the_nearest_Al_site_A": 0.01, "Bader_charge_e": -2.47}, "emptiest_Al_site_before_it_was_emptied": {"neighbours_A": {"Sc": [2.89, 2.89, 2.89, 2.89], "Al": [2.89, 2.89, 2.89, 2.89, 2.89, 2.89, 2.89, 2.89]}, "next_atom_beyond_those_A": 4.09, "Voronoi_volume_A3": 17.1}, "nearest_atom_to_that_site_now_A": 2.86, "Ru_to_that_A": 7.64, "over_the_lowest_form_eV": {"r²SCAN": 0.03}}, {"form": "C", "Ru": {"neighbours_A": {"Al": [2.76, 2.76, 2.76, 2.76, 2.76, 2.76, 2.76, 2.76], "Sc": [2.92, 2.92, 2.93, 2.93]}, "next_atom_beyond_those_A": 4.09, "Voronoi_volume_A3": 15.7, "from_the_nearest_Al_site_A": 0.0, "Bader_charge_e": -2.49}, "emptiest_Al_site_before_it_was_emptied": {"neighbours_A": {"Sc": [2.89, 2.89, 2.89, 2.89], "Al": [2.89, 2.89, 2.89, 2.89, 2.89, 2.89, 2.89, 2.89]}, "next_atom_beyond_those_A": 4.09, "Voronoi_volume_A3": 17.1}, "nearest_atom_to_that_site_now_A": 2.84, "Ru_to_that_A": 5.78, "over_the_lowest_form_eV": {"r²SCAN": 0.04}}, {"form": "D", "Ru": {"neighbours_A": {"Al": [2.67, 2.73, 2.73, 2.74, 2.74, 2.78, 2.78], "Sc": [2.87, 2.87, 2.92, 2.92]}, "next_atom_beyond_those_A": 4.01, "Voronoi_volume_A3": 16.4, "from_the_nearest_Al_site_A": 0.11, "Bader_charge_e": -2.47}, "emptiest_Al_site_before_it_was_emptied": {"neighbours_A": {"Sc": [2.89, 2.89, 2.89, 2.89], "Al": [2.89, 2.89, 2.89, 2.89, 2.89, 2.89, 2.89, 2.89]}, "next_atom_beyond_those_A": 4.09, "Voronoi_volume_A3": 17.1}, "nearest_atom_to_that_site_now_A": 2.73, "Ru_to_that_A": 3.0, "over_the_lowest_form_eV": {"r²SCAN": 0.5}}, {"form": "E", "Ru": {"neighbours_A": {"Al": [2.38, 2.39, 2.42, 2.42]}, "next_atom_beyond_those_A": 3.05, "Voronoi_volume_A3": 19.7, "from_the_nearest_Al_site_A": 1.76, "Bader_charge_e": -3.21}, "emptiest_Al_site_before_it_was_emptied": {"neighbours_A": {"Sc": [2.89, 2.89, 2.89, 2.89], "Al": [2.89, 2.89, 2.89, 2.89, 2.89, 2.89, 2.89, 2.89]}, "next_atom_beyond_those_A": 4.09, "Voronoi_volume_A3": 17.1}, "nearest_atom_to_that_site_now_A": 1.78, "Ru_to_that_A": 1.78, "over_the_lowest_form_eV": {"r²SCAN": 1.85}}], "main_hops": [{"hop": 1, "between_forms": ["D", "E"], "atoms_that_move_A": [["Ru", 1.86]], "Ru_at_the_top": {"neighbours_A": {"Al": [2.45, 2.45, 2.51, 2.77], "Sc": [2.84, 2.85]}, "next_atom_beyond_those_A": 3.23, "Voronoi_volume_A3": 19.7, "Bader_charge_e": -2.6}, "top_over_its_two_ends_eV": {"r²SCAN": [1.53, 0.17]}, "top_over_the_lowest_form_eV": {"r²SCAN": 2.03}}], "lowest_route_in_any_direction": {"hops_in_a_repeat": 8, "repeat_A": 4.09, "highest_hop": 1, "migration_barrier_eV": {"r²SCAN": 2.03, "PBEsol": 2.0, "RPBE": 1.83}}}], "at_the_interface": [{"defect": "Ru in place of Al, with one Al vacancy", "searched": {"PET-MAD": {"starts": 242, "forms": 322, "paths": 305}, "r²SCAN": {"forms": 20, "paths": 12, "further_tops_looked_at": 3}}, "forms": [{"form": "A", "Ru": {"height_A": -4.07, "neighbours_A": {"Al": [2.39, 2.42, 2.42, 2.43, 2.46, 2.47]}, "next_atom_beyond_those_A": 3.37, "Voronoi_volume_A3": 14.1, "from_the_nearest_Al_site_A": 1.66}, "emptiest_Al_site_before_it_was_emptied": {"height_A": -0.8, "neighbours_A": {"O": [1.89]}, "next_atom_beyond_those_A": 2.56, "Voronoi_volume_A3": 19.0}, "nearest_atom_to_that_site_now_A": 2.03, "Ru_to_that_A": 3.97, "host_atoms_well_off_their_sites": 1, "over_the_lowest_form_eV": {"r²SCAN": 0.0}}, {"form": "B", "Ru": {"height_A": -4.2, "neighbours_A": {"Al": [2.39, 2.39, 2.4, 2.44, 2.45, 2.47]}, "next_atom_beyond_those_A": 3.42, "Voronoi_volume_A3": 13.9, "from_the_nearest_Al_site_A": 1.97}, "emptiest_Al_site_before_it_was_emptied": {"height_A": -0.8, "neighbours_A": {"O": [1.89]}, "next_atom_beyond_those_A": 2.56, "Voronoi_volume_A3": 19.0}, "nearest_atom_to_that_site_now_A": 2.28, "Ru_to_that_A": 4.87, "host_atoms_well_off_their_sites": 1, "over_the_lowest_form_eV": {"r²SCAN": 0.04}}, {"form": "C", "Ru": {"height_A": -3.33, "neighbours_A": {"Al": [2.32, 2.57, 2.67, 2.71, 2.77, 2.82, 2.87], "Sc": [2.7, 2.82, 3.11]}, "next_atom_beyond_those_A": 3.72, "Voronoi_volume_A3": 15.4, "from_the_nearest_Al_site_A": 0.32}, "emptiest_Al_site_before_it_was_emptied": {"height_A": -0.8, "neighbours_A": {"O": [1.89]}, "next_atom_beyond_those_A": 2.56, "Voronoi_volume_A3": 19.0}, "nearest_atom_to_that_site_now_A": 2.11, "Ru_to_that_A": 2.71, "host_atoms_well_off_their_sites": 2, "over_the_lowest_form_eV": {"r²SCAN": 0.91}}, {"form": "D", "Ru": {"height_A": -3.11, "neighbours_A": {"Al": [2.36, 2.67, 2.68, 2.72, 2.81, 2.83, 2.89, 3.13], "Sc": [2.8, 2.85, 3.08]}, "next_atom_beyond_those_A": 3.95, "Voronoi_volume_A3": 16.0, "from_the_nearest_Al_site_A": 0.39}, "emptiest_Al_site_before_it_was_emptied": {"height_A": -0.8, "neighbours_A": {"O": [1.89]}, "next_atom_beyond_those_A": 2.56, "Voronoi_volume_A3": 19.0}, "nearest_atom_to_that_site_now_A": 2.19, "Ru_to_that_A": 3.17, "host_atoms_well_off_their_sites": 2, "over_the_lowest_form_eV": {"r²SCAN": 1.13}}], "main_hops": [{"hop": 1, "between_forms": ["D", "C"], "atoms_that_move_A": [["Ru", 2.83], ["Al", 2.18], ["Al", 1.94]], "Ru_at_the_top": {"height_A": -3.48, "neighbours_A": {"Al": [2.38, 2.39, 2.58, 2.63, 2.69], "Sc": [2.4, 2.67]}, "next_atom_beyond_those_A": 3.52, "Voronoi_volume_A3": 15.2}, "top_over_its_two_ends_eV": {"r²SCAN": [1.04, 1.27]}, "top_over_the_lowest_form_eV": {"r²SCAN": 2.18}}], "lowest_route_along_[10-1]": {"highest_hop": 1, "migration_barrier_eV": {"r²SCAN": 2.18, "PBEsol": 1.96, "RPBE": 2.02}}, "lowest_route_along_[-12-1]": {"highest_hop": 1, "migration_barrier_eV": {"r²SCAN": 2.18, "PBEsol": 1.96, "RPBE": 2.02}}}], "result": {"in the perfect crystal": {"migration_barrier_eV": {"r²SCAN": 2.03, "PBEsol": 2.0, "RPBE": 1.83}}, "along [10-1]": {"migration_barrier_eV": {"r²SCAN": 2.18, "PBEsol": 1.96, "RPBE": 2.02}}, "along [-12-1]": {"migration_barrier_eV": {"r²SCAN": 2.18, "PBEsol": 1.96, "RPBE": 2.02}}, "segregation_energy_eV_negative_if_bound": {"r²SCAN": -2.37, "PBEsol": -2.03, "RPBE": -2.29}, "easiest_top_over_the_lowest_state_in_the_perfect_crystal_eV": {"r²SCAN": -0.19, "PBEsol": -0.07, "RPBE": -0.27}, "easiest_direction_less_the_perfect_crystal_eV": {"r²SCAN": 0.15, "PBEsol": -0.05, "RPBE": 0.19}, "agreement": "In r²SCAN and RPBE the migration barrier is higher along the interface. In PBEsol the difference is within 0.05 eV of zero. They span 0.24 eV, or 126% of the largest.", "with_the_segregation_energy_counted": {"about": "That difference plus the segregation energy is the change in the activation energy of the flux that this defect carries, while it's dilute and in equilibrium with the perfect crystal. A strongly bound one soon fills its sites, and then gains less. Another defect may carry more.", "easiest_direction_less_the_perfect_crystal_eV": {"r²SCAN": -2.22, "PBEsol": -2.07, "RPBE": -2.1}, "agreement": "The methods agree on the sign. In r²SCAN, PBEsol and RPBE that flux has a lower activation energy along the interface. They span 0.15 eV, or 7% of the largest."}, "log10_rates": {"about": "The common logarithm of (kT/h) exp(−E/kT), per second, with that migration barrier as E. The prefactor is assumed, and entropies and correlation are left out, so it may be off by a few powers of ten. It's for a defect that is already there.", "at_100_C": {"easiest direction": {"r²SCAN": -16.6, "PBEsol": -13.6, "RPBE": -14.4, "spread": 3.0}, "perfect crystal": {"r²SCAN": -14.5, "PBEsol": -14.1, "RPBE": -11.8, "spread": 2.7}}, "at_400_C": {"easiest direction": {"r²SCAN": -3.2, "PBEsol": -1.5, "RPBE": -2.0, "spread": 1.7}, "perfect crystal": {"r²SCAN": -2.1, "PBEsol": -1.8, "RPBE": -0.6, "spread": 1.5}}}}, "structures": {"of": "Ru in place of Al, with one Al vacancy, at the interface, relaxed in r²SCAN", "cell_A": [[8.6688, 5.0049, 0.0], [-8.6688, 5.0049, 0.0], [-0.9895, 0.6145, 26.0755]], "interface_at_z_A": 13.04, "symbols": "Sc Sc Sc Si Si Si Si O O O O O O O O Al Al Al Al Al Al Al Al Al Sc Sc Sc Sc Sc Sc Sc Sc Sc Sc Sc Sc Sc Sc Sc O O O O O O O O Si Si Si Si O O O O O O O O Si Si Si Si O O O O O O O O Si Si Si Si O O O O O O O O Si Si Si Si O O O O O O O O Sc Sc Al Al Al Al Al Al Al Al Al Al Al Al Al Al Al Al Al Al Al Al Al Al Al Al Al Al Al Al Al Al Al Al Al Al Al Al Al Al Al Al Al Al Al Al Al Al Al Al Al Ru", "lowest_form_A": [[6.62, 5.9, 24.07], [3.77, 0.8, 24.43], [0.77, 5.94, 24.16], [2.35, 1.06, 21.57], [6.81, -1.49, 21.54], [7.24, 3.11, 21.75], [2.38, 6.01, 21.69], [2.1, 2.58, 21.96], [6.52, -0.01, 22.06], [7.32, 4.43, 22.68], [1.9, 7.37, 22.42], [2.56, 5.07, 23.05], [7.75, 2.05, 22.97], [7.21, -2.46, 22.8], [2.21, 0.18, 22.99], [-0.45, 3.31, 24.2], [0.95, 0.93, 24.43], [4.86, -1.76, 24.42], [5.02, 3.24, 24.4], [6.53, 0.67, 23.71], [2.22, 3.28, 23.62], [2.31, 8.43, 23.85], [3.84, 5.72, 24.38], [-0.73, 8.46, 24.28], [1.78, 8.48, 0.45], [7.56, -1.42, 0.41], [4.65, 3.49, 0.65], [4.63, 6.84, 2.91], [1.77, 1.86, 2.9], [7.55, 1.86, 2.88], [7.52, 5.19, 5.29], [4.62, 0.16, 5.24], [1.75, 5.18, 5.25], [1.66, 8.52, 7.7], [7.51, -1.58, 7.7], [4.67, 3.53, 7.72], [4.68, 6.81, 10.04], [1.66, 1.8, 9.94], [7.47, 1.92, 9.86], [3.57, 3.08, 13.68], [-0.6, 5.66, 13.82], [0.48, 0.24, 13.57], [4.15, -2.28, 13.26], [0.86, 3.45, 13.4], [5.51, 1.24, 13.4], [6.25, 6.23, 13.88], [1.51, 7.87, 14.08], [0.22, 4.49, 14.49], [4.52, 2.06, 14.43], [4.88, 6.84, 14.45], [0.65, 9.06, 14.7], [3.66, 0.82, 15.11], [7.83, -1.66, 15.14], [7.86, 3.54, 15.17], [3.79, 5.79, 15.03], [1.3, 4.97, 15.57], [5.38, 2.78, 15.58], [5.29, -2.13, 15.66], [1.32, -0.13, 15.94], [2.71, 0.55, 16.39], [6.69, -1.74, 16.35], [6.71, 3.32, 16.27], [2.67, 5.57, 16.18], [2.48, 1.95, 17.17], [6.56, -0.28, 16.98], [6.35, 4.72, 16.99], [2.34, 7.0, 16.87], [3.21, 4.51, 17.28], [7.21, 2.26, 17.38], [7.16, -2.84, 17.44], [3.39, -0.54, 17.38], [2.85, 3.19, 18.14], [7.02, 0.82, 18.08], [6.98, 5.7, 18.11], [2.87, 8.06, 17.96], [4.11, 2.82, 19.1], [-0.23, 5.38, 18.68], [-0.28, 10.08, 18.57], [4.16, 7.41, 18.67], [1.55, 3.48, 19.05], [5.89, 0.89, 19.24], [6.01, 5.76, 19.41], [1.68, 8.33, 19.03], [0.46, 4.41, 19.78], [4.9, 1.83, 20.11], [4.85, 6.76, 19.95], [0.56, 9.28, 19.69], [3.84, 0.9, 20.92], [-0.65, 3.47, 20.46], [-0.4, 8.27, 20.53], [3.73, 5.98, 20.83], [1.15, 5.39, 20.87], [5.79, 2.73, 21.14], [5.48, -2.11, 20.87], [1.25, 0.4, 20.6], [4.61, -0.39, 12.49], [8.0, -3.12, 13.32], [3.23, 1.0, 0.59], [4.67, -1.48, 0.63], [0.32, 1.06, 0.52], [0.34, 6.03, 0.5], [1.81, 3.58, 0.5], [6.1, 1.06, 0.62], [6.15, 6.02, 0.58], [7.53, 3.56, 0.48], [3.29, 6.02, 0.43], [6.11, -0.67, 2.9], [7.55, -3.15, 2.88], [3.18, -0.67, 2.9], [3.18, 4.36, 2.9], [4.65, 1.84, 2.93], [0.31, 4.35, 2.86], [0.31, 9.37, 2.88], [1.76, 6.85, 2.87], [6.1, 4.36, 2.94], [0.3, 2.69, 5.26], [1.75, 0.16, 5.25], [6.08, -2.31, 5.25], [6.05, 2.66, 5.25], [7.52, 0.17, 5.28], [3.19, 2.68, 5.3], [3.19, 7.67, 5.3], [4.61, 5.16, 5.26], [0.32, 7.67, 5.23], [3.21, 0.99, 7.64], [4.59, -1.47, 7.66], [0.45, 1.09, 7.49], [0.28, 5.96, 7.63], [1.75, 3.54, 7.67], [6.02, 0.94, 7.62], [5.83, 6.13, 7.48], [7.5, 3.29, 7.44], [3.12, 6.0, 7.73], [6.09, -0.62, 10.07], [7.53, -2.86, 10.44], [3.21, -0.71, 9.99], [3.13, 4.33, 10.19], [4.59, 1.73, 10.05], [0.3, 4.43, 10.07], [0.47, 9.17, 10.37], [1.72, 6.76, 10.19], [5.85, 4.12, 10.54], [2.43, 7.8, 12.57], [7.14, 1.41, 12.55], [2.33, 2.99, 12.45], [1.82, 0.34, 12.25], [7.43, 5.17, 8.97]], "top_of_the_easiest_route_A": [[6.62, 5.9, 24.07], [3.77, 0.8, 24.43], [0.77, 5.94, 24.16], [2.35, 1.06, 21.57], [6.81, -1.49, 21.54], [7.24, 3.11, 21.75], [2.38, 6.01, 21.69], [2.1, 2.58, 21.96], [6.52, -0.01, 22.06], [7.32, 4.43, 22.68], [1.9, 7.37, 22.42], [2.56, 5.07, 23.05], [7.75, 2.05, 22.97], [7.21, -2.46, 22.8], [2.21, 0.18, 22.99], [-0.45, 3.31, 24.2], [0.95, 0.93, 24.43], [4.86, -1.76, 24.42], [5.02, 3.24, 24.4], [6.53, 0.67, 23.71], [2.22, 3.28, 23.62], [2.31, 8.43, 23.85], [3.84, 5.72, 24.38], [-0.73, 8.46, 24.28], [1.82, 8.49, 0.44], [7.6, -1.41, 0.4], [4.68, 3.5, 0.65], [4.71, 6.86, 2.92], [1.81, 1.88, 2.87], [7.63, 1.88, 2.86], [7.6, 5.22, 5.28], [4.72, 0.19, 5.27], [1.85, 5.21, 5.27], [1.84, 8.53, 7.59], [7.6, -1.46, 7.69], [4.74, 3.41, 7.4], [4.75, 7.0, 10.38], [1.91, 2.08, 9.98], [7.55, 2.05, 9.89], [3.34, 3.05, 13.98], [-0.77, 5.59, 13.84], [0.29, 0.21, 13.42], [4.06, -2.19, 13.28], [0.62, 3.33, 13.44], [5.39, 1.41, 13.34], [6.06, 6.23, 13.84], [1.37, 7.86, 14.02], [0.03, 4.41, 14.52], [4.45, 2.05, 14.52], [4.74, 6.86, 14.46], [0.53, 9.08, 14.6], [3.71, 0.69, 15.1], [7.65, -1.69, 15.19], [7.76, 3.58, 15.14], [3.61, 5.82, 14.96], [1.16, 4.91, 15.55], [5.33, 2.72, 15.68], [5.15, -2.21, 15.73], [1.25, -0.07, 15.79], [2.67, 0.48, 16.34], [6.56, -1.78, 16.41], [6.69, 3.29, 16.31], [2.54, 5.51, 16.14], [2.5, 1.87, 17.14], [6.44, -0.32, 17.05], [6.32, 4.67, 17.05], [2.23, 6.9, 16.91], [3.15, 4.43, 17.19], [7.25, 2.21, 17.36], [7.08, -2.87, 17.49], [3.27, -0.64, 17.31], [2.83, 3.13, 18.1], [7.0, 0.79, 18.09], [6.96, 5.67, 18.15], [2.81, 7.97, 17.97], [4.1, 2.81, 19.07], [-0.24, 5.32, 18.66], [-0.28, 10.07, 18.58], [4.12, 7.36, 18.66], [1.54, 3.43, 19.03], [5.9, 0.92, 19.26], [6.0, 5.73, 19.46], [1.67, 8.28, 19.06], [0.48, 4.38, 19.77], [4.9, 1.85, 20.11], [4.85, 6.75, 19.96], [0.56, 9.26, 19.7], [3.84, 0.91, 20.92], [-0.64, 3.46, 20.48], [-0.4, 8.26, 20.53], [3.75, 5.98, 20.86], [1.18, 5.38, 20.84], [5.78, 2.75, 21.15], [5.48, -2.09, 20.84], [1.26, 0.39, 20.6], [4.39, -0.24, 12.53], [7.77, -3.17, 13.14], [3.26, 1.01, 0.58], [4.71, -1.45, 0.64], [0.35, 1.07, 0.51], [0.38, 6.04, 0.5], [1.85, 3.59, 0.5], [6.14, 1.07, 0.62], [6.19, 6.03, 0.58], [7.56, 3.57, 0.48], [3.33, 6.03, 0.43], [6.18, -0.65, 2.91], [7.61, -3.12, 2.88], [3.25, -0.65, 2.91], [3.24, 4.39, 2.9], [4.72, 1.84, 2.92], [0.37, 4.37, 2.87], [0.38, 9.39, 2.88], [1.83, 6.87, 2.87], [6.17, 4.38, 2.93], [0.36, 2.72, 5.27], [1.82, 0.2, 5.25], [6.16, -2.3, 5.31], [6.21, 2.66, 5.19], [7.62, 0.2, 5.27], [3.23, 2.68, 5.2], [3.3, 7.7, 5.29], [4.72, 5.25, 5.26], [0.41, 7.71, 5.23], [3.27, 1.0, 7.61], [4.73, -1.51, 7.7], [0.38, 1.06, 7.66], [0.39, 6.05, 7.63], [1.84, 3.57, 7.61], [6.14, 0.98, 7.63], [6.14, 5.96, 7.91], [7.62, 3.55, 7.55], [3.32, 5.99, 7.87], [6.21, -0.49, 10.27], [3.25, -0.55, 9.95], [2.74, 4.83, 10.96], [4.72, 1.91, 9.99], [0.29, 4.55, 10.04], [0.44, 9.49, 9.91], [1.72, 7.08, 10.07], [7.71, 7.04, 10.2], [6.64, 4.57, 10.85], [2.35, 7.76, 12.57], [7.04, 1.41, 12.55], [2.19, 2.96, 12.68], [1.63, 0.34, 12.09], [4.63, 4.45, 9.56]]}, "run_times": ["search for forms and paths on the learned potential PET-MAD (147 atoms): 6,190 s on 16 vCPUs (AMD EPYC).", "force constants on the learned potential PET-MAD, from which DFT's optimiser starts, 8 runs (147 atoms): 43 to 387 s each on 8 vCPUs (AMD EPYC, Intel Xeon).", "r²SCAN relaxations of forms, paths and saddles in the DFT code, 10 runs (147 atoms): 16 to 264 s each on one H100.", "search for forms and paths on the learned potential PET-MAD, 12 runs (107 to 147 atoms): 2 to 2,220 s each on 8 vCPUs (AMD EPYC, Intel Xeon).", "r²SCAN single point, with a search for lower electronic states, in the DFT code, 5 runs (147 atoms): 33 to 38 s each on one H100.", "PBEsol stresses of the perfect crystal, for its lattice, in the DFT code (4 atoms): 5 s on 16 vCPUs (AMD EPYC).", "PBEsol single point, with a search for lower electronic states, in the DFT code, 3 runs (147 atoms): 18 to 20 s each on one H100.", "RPBE stresses of the perfect crystal, for its lattice, in the DFT code (4 atoms): 5 s on 16 vCPUs (AMD EPYC).", "RPBE single point, with a search for lower electronic states, in the DFT code, 3 runs (147 atoms): 20 to 23 s each on one H100.", "r²SCAN single point, with a search for lower electronic states, in the DFT code (148 atoms): 692 s on 16 vCPUs (AMD EPYC).", "PBEsol single point, with a search for lower electronic states, in the DFT code (148 atoms): 256 s on 16 vCPUs (AMD EPYC).", "RPBE single point, with a search for lower electronic states, in the DFT code (148 atoms): 283 s on 16 vCPUs (AMD EPYC).", "r²SCAN relaxations of forms, paths and saddles in the DFT code, 7 runs (107 atoms): 301 to 561 s each on 8 vCPUs (AMD EPYC 9755, Intel Xeon Platinum 8488C).", "r²SCAN single point, with a search for lower electronic states, in the DFT code, 7 runs (107 to 108 atoms): 368 to 555 s each on 8 vCPUs (AMD EPYC, AMD EPYC 9755).", "PBEsol single point, with a search for lower electronic states, in the DFT code, 4 runs (107 to 108 atoms): 135 to 193 s each on 8 vCPUs (AMD EPYC, AMD EPYC 9755).", "RPBE single point, with a search for lower electronic states, in the DFT code, 4 runs (107 to 108 atoms): 138 to 261 s each on 8 vCPUs (AMD EPYC, AMD EPYC 9755, Intel Xeon 6975P-C)."]}